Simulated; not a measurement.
{"film": "amorphous In–W oxide (In:W = 5:1)", "defect": "an oxygen vacancy", "series": "Oxygen vacancies in amorphous In–W oxide (In:W = 5:1), from site to site", "method": "Plane-wave PAW DFT in our DFT code, at the one k-point (¼, ¼, ¼) and at the film's own fixed lattice. r²SCAN found the structures, with the middle of a smooth cutoff at 330 eV in the searches and then at 540 eV. HSE06, DD-PBE0 and HISS are single points at those structures, at 510 eV. DD-PBE0 has 1/ε∞ = 0.258 of exact exchange, by the film's calculated ε∞, and HISS is a double range-separated hybrid. An even number of electrons was relaxed without spin, and then tested for a lower magnetic state in r²SCAN, but in the hybrids' single points only at saddles with a narrow gap, and where W has about a fifth or more of r²SCAN's highest filled level. \"HSE06, relaxed\" is no single point, but has each structure converged again in HSE06. At each charge DFT relaxed starting structures about the site, and for a full shell that stayed there a learned potential proposed more. The lowest form at the site was taken, which needn't be the lowest in the cell. Where hops were searched, it then settled, step by step, into any lower minimum that it reaches with its electrons kept, either over less than 0.2 eV or, if that minimum is no hop away, by a way no higher than its lowest hop. Values are for the settled form unless they say otherwise. No search was made for single electrons on one or two W ions, which r²SCAN may not hold. A vacancy lies at that O site of the perfect film which is left over when all O are matched to those by the least movement, so it can move while trapped electrons stay on some of the same metals. An ionised one often settles at another site, and its main level then includes that move. Annealing, which wasn't done, would let an ionised one find lower sites and the glass close up further about it, and so raise its levels. Where no other start held two electrons, some moved metals or an O by 1 to 3 Å to make room for them, and how fast such a form arises is unknown. A hop moves an O or H by over 1.5 Å to another site, or changes what an H is bonded to. It keeps any trapped electrons at every minimum and saddle on its way, and in r²SCAN has a barrier back of at least 0.15 eV. Its barrier is r²SCAN's highest saddle over the start, with no zero-point energy or correction for images. Where it has several, those within 0.1 eV of that one were tested too, and some lower ones, as where its prefactor is large. Its rate adds the waiting time over any of them that lengthens the wait by a quarter or more in some method. An untested one may still be the slowest. A rate is along that one way, and counts no time in any minimum but the start. A hop's end may fall further. A single hop may be undone, so these aren't the activation energies of diffusion. Climbing-image nudged elastic bands (NEBs) ran towards the likeliest neighbouring minima. A saddle was sought at each hump, and any that converged was relaxed down both sides, until saddles, or NEBs with no hump, joined the two ends, or a few rounds had run. The lowest hops found are given, with each sort of end in turn. Rates are from harmonic transition-state theory with quantum modes and no thermal expansion, times Skodje and Truhlar's tunnelling factor for a parabolic barrier. A prefactor is one saddle's rate divided by exp(−barrier/kT), so it includes the zero-point energy, which the barrier leaves out. Every method's rate has r²SCAN's prefactor, in which any other mode within 15 cm⁻¹ of zero counts as 15. The modes are the whole cell's, at the lower cutoff. Structures and charges are r²SCAN's. A metal counts as bonded to O and to H within 2.65 and 2.45 Å for In and 2.55 and 2.25 Å for W. A bond to O is broken or made if it passes that by 0.15 Å on both sides. Coordinates are in Å from the O, the vacant site, the H or the middle of two H.", "film's_making": "The film is modelled by 6 cubic and periodic cells of 165 atoms, with no surface and no hydrogen of their own. They're fully oxidised (In at +3, W at +6), so no cation dopes them, and they have no carriers. A learned potential cooled each from a melt, at 30 K/ps from 1,900 to 700 K, at no pressure. Its cations began mixed at random, and cells so small can't show whether they would separate. r²SCAN relaxed the cells to zero pressure, though a cube keeps a shear stress, mostly of 1 to 2 GPa, and aged them: it put a vacancy (neutral, and +2) or a proton at each O, or a hydride beside each metal atom, relaxed, undid that and relaxed again, and kept forms that were over 0.04 eV lower with no O–O or metal–metal bond. A wider search can still find lower ones. A sputtered or ALD film isn't made so, and its structure may differ.", "known_errors": "A random sample of defects was repeated, across some tens of amorphous oxides of In or Sn with various other cations. At the same structures, 55 r²SCAN barriers differed in VASP by 0.04 eV (root mean square; 5% of their mean). Against the RPA at the same structures, 227 barriers differed by 14% of their mean in r²SCAN, 8% in HSE06, 7% in DD-PBE0 and 18% in HISS (root mean squares). On average r²SCAN's were 7% lower, and HISS's 7% higher. The following tests are of the same methods in amorphous In–Ga–Zn oxides, and not in this film. At 34 sites r²SCAN's search was repeated with twice the effort and another seed. Of their 50 lowest barriers, 37 stayed within 0.05 eV. The rest moved by a median of 24%, and three several-fold, mostly as the defect began in another form. At the full cutoff and with opposite finite differences, 12 hops' r²SCAN prefactors moved by 0.08 of a decade (root mean square; 20%), but the harmonic approximation itself wasn't tested. Converged again in cells eight times as large, in r²SCAN at the lower cutoff, 61 barriers moved by 0.10 eV (root mean square; 12% of their mean), and most where the defect rearranges the film widely. Nine more had saddles whose filled level lay over r²SCAN's conduction edge or within 0.3 eV of it, and at least four of those ionised. Even with their electrons kept at the defect, the nine fell by 25% on average (17% in HSE06 at those structures), and two by over 75%. ", "lab_check": "Nothing that this method gives for defects in this film has been checked against measurements. Against six measured amorphous oxides with Sn or Mg, HSE06's gaps were on average 31% too narrow, and HISS's and DD-PBE0's 12 and 15% off (root mean squares). What follows is of the same method in oxides of In, Ga and Zn alone. We found no measured barrier or rate that is known to be this defect's, so these values are unchecked. Models of films' anneals and transistors' drift that were built on like calculations have missed their tests against measurements.", "cell": {"atoms": "In50 W10 O105", "side_Å": 13.17, "film's_density_g/cm³": 6.73}, "site": "cell 6, site 156 (In4), an O that was chosen at random, apart from its cell's others", "charges": [{"charge": "+2", "start": {"vacant_O_site_in_the_perfect_film": {"its_metals_(and_how_many_O_each_has)": "In at 2.11 Å (6 O), In at 2.22 Å (6 O), In at 2.22 Å (6 O), In at 2.23 Å (6 O)", "Bader_charge_e": -1.29, "electron's_potential_energy_over_the_mean_at_O_eV": 0.72}}, "search": "11 relaxations at neighbouring places, 29 NEBs and 34 saddles", "hops": [{"hop": "the vacancy moves", "saddles_on_the_way": 2, "film's_change": {"furthest_move": "O by 1.95 Å", "move_over_0.5_Å": "12 O, 5 In and 1 W", "bonds_broken": "9 In–O", "bonds_made": "7 In–O"}, "saddle": {"its_unstable_mode_moves_most": "O", "moving_O's_metals": "In at 2.00 Å (5 O), In at 2.01 Å (5 O)", "atoms_within_3.5_Å_of_the_moving_O_xyz": "O 0.00 0.00 0.00; In 1.76 -0.94 -0.10; In -0.87 -0.09 1.81; O -0.13 2.02 -1.79; O 1.03 -1.44 2.15; O 2.68 0.74 -0.98; In 1.51 2.45 -0.69; O -2.07 1.69 1.40; O 1.22 -2.02 -2.01; In -0.84 -2.66 -1.75; O -0.65 -3.33 0.30; O -1.70 -1.12 -2.85", "imaginary_wavenumber_cm⁻¹": 118}, "end": {"metals_about_the_emptied_site": "In3"}, "end_over_the_start_eV": {"r²SCAN": 0.25, "HSE06": 0.12, "DD-PBE0": 0.11, "HISS": -0.02, "HSE06, relaxed": 0.11}, "barrier_eV": {"r²SCAN": 0.55, "HSE06": 0.44, "DD-PBE0": 0.44, "HISS": 0.37, "HSE06, relaxed": 0.43}, "barrier's_range_across_methods": {"eV": 0.18, "percent_of_their_mean": 41}, "zero-point_change_eV": 0.04, "rates": {"100 °C": {"prefactor_THz": 0.05, "log10_of_the_rate_per_second": {"r²SCAN": 3.3, "HSE06": 4.8, "DD-PBE0": 4.8, "HISS": 5.7, "HSE06, relaxed": 4.9}, "range_in_decades": 2.5}, "250 °C": {"prefactor_THz": 0.055, "log10_of_the_rate_per_second": {"r²SCAN": 5.4, "HSE06": 6.5, "DD-PBE0": 6.5, "HISS": 7.2, "HSE06, relaxed": 6.6}, "range_in_decades": 1.8}, "400 °C": {"prefactor_THz": 0.058, "log10_of_the_rate_per_second": {"r²SCAN": 6.6, "HSE06": 7.5, "DD-PBE0": 7.5, "HISS": 8.0, "HSE06, relaxed": 7.5}, "range_in_decades": 1.4}}}, {"hop": "the vacancy moves", "saddles_on_the_way": 2, "film's_change": {"furthest_move": "O by 1.83 Å", "move_over_0.5_Å": "12 O, 4 In and 1 W", "bonds_broken": "10 In–O and 1 W–O", "bonds_made": "13 In–O and 1 W–O"}, "saddle": {"its_unstable_mode_moves_most": "O", "moving_O's_metals": "In at 2.10 Å (5 O), In at 2.15 Å (5 O), In at 2.29 Å (5 O)", "atoms_within_3.5_Å_of_the_moving_O_xyz": "O 0.00 0.00 0.00; In 1.92 0.73 0.43; In -0.70 -1.52 -1.35; In -0.74 1.83 -1.15; O -1.85 0.23 -1.91; O 1.17 2.69 0.01; In -1.57 -0.51 2.48; O 1.27 -2.71 -0.91; O 2.27 0.10 2.40; O -1.57 2.90 0.38; O 3.21 -0.15 -0.96", "imaginary_wavenumber_cm⁻¹": 55}, "end": {"metals_about_the_emptied_site": "In3"}, "end_over_the_start_eV": {"r²SCAN": 0.29, "HSE06": 0.36, "DD-PBE0": 0.34, "HISS": 0.33, "HSE06, relaxed": 0.36}, "barrier_eV": {"r²SCAN": 0.73, "HSE06": 0.62, "DD-PBE0": 0.62, "HISS": 0.53, "HSE06, relaxed": 0.61}, "barrier's_range_across_methods": {"eV": 0.2, "percent_of_their_mean": 32}, "zero-point_change_eV": 0.04, "rates": {"100 °C": {"prefactor_THz": 0.095, "log10_of_the_rate_per_second": {"r²SCAN": 1.1, "HSE06": 2.6, "DD-PBE0": 2.6, "HISS": 3.8, "HSE06, relaxed": 2.8}, "range_in_decades": 2.7}, "250 °C": {"prefactor_THz": 0.11, "log10_of_the_rate_per_second": {"r²SCAN": 4.0, "HSE06": 5.0, "DD-PBE0": 5.0, "HISS": 5.9, "HSE06, relaxed": 5.2}, "range_in_decades": 1.9}, "400 °C": {"prefactor_THz": 0.12, "log10_of_the_rate_per_second": {"r²SCAN": 5.6, "HSE06": 6.4, "DD-PBE0": 6.4, "HISS": 7.1, "HSE06, relaxed": 6.5}, "range_in_decades": 1.5}}}, {"hop": "the vacancy moves", "saddles_on_the_way": 2, "film's_change": {"furthest_move": "O by 2.25 Å", "move_over_0.5_Å": "17 O, 7 In and 1 W", "bonds_broken": "11 In–O", "bonds_made": "11 In–O"}, "saddle": {"its_unstable_mode_moves_most": "O", "moving_O's_metals": "In at 2.10 Å (5 O), In at 2.41 Å (6 O), In at 2.48 Å (6 O), In at 2.54 Å (6 O)", "atoms_within_3.5_Å_of_the_moving_O_xyz": "O 0.00 0.00 0.00; In -0.54 0.93 1.81; In -0.35 1.42 -1.92; In -0.43 -1.85 -1.60; In 2.05 -1.36 0.65; O 0.49 -0.32 -2.72; O -1.19 -2.56 0.52; O 1.24 2.44 -0.91; O -2.46 -0.03 1.86; O 0.77 -1.97 2.26; O 1.35 -2.64 -0.94; In -3.07 -1.16 0.16; O 1.34 1.98 2.39; O -1.23 2.90 1.44; O 3.34 -0.54 -0.89", "imaginary_wavenumber_cm⁻¹": 89}, "end": {"metals_about_the_emptied_site": "In3"}, "end_over_the_start_eV": {"r²SCAN": 0.44, "HSE06": 0.56, "DD-PBE0": 0.57, "HISS": 0.67}, "barrier_eV": {"r²SCAN": 0.79, "HSE06": 0.98, "DD-PBE0": 0.99, "HISS": 1.19, "HSE06, relaxed": 0.96}, "barrier's_range_across_methods": {"eV": 0.4, "percent_of_their_mean": 41}, "zero-point_change_eV": -0.05, "rates": {"100 °C": {"prefactor_THz": 4.0, "log10_of_the_rate_per_second": {"r²SCAN": 1.9, "HSE06": -0.6, "DD-PBE0": -0.8, "HISS": -3.5, "HSE06, relaxed": -0.4}, "range_in_decades": 5.4}, "250 °C": {"prefactor_THz": 2.9, "log10_of_the_rate_per_second": {"r²SCAN": 4.8, "HSE06": 3.1, "DD-PBE0": 2.9, "HISS": 1.0, "HSE06, relaxed": 3.2}, "range_in_decades": 3.9}, "400 °C": {"prefactor_THz": 2.5, "log10_of_the_rate_per_second": {"r²SCAN": 6.5, "HSE06": 5.1, "DD-PBE0": 5.0, "HISS": 3.5, "HSE06, relaxed": 5.2}, "range_in_decades": 3.0}}, "notes": ["At the end, relaxing in HSE06 led to another structure, with a move of 0.5 Å, so that has no value."]}]}, {"charge": "0", "start": {"vacant_O_site_in_the_perfect_film": {"its_metals_(and_how_many_O_each_has)": "In at 2.11 Å (6 O), In at 2.22 Å (6 O), In at 2.22 Å (6 O), In at 2.23 Å (6 O)", "Bader_charge_e": -1.29, "electron's_potential_energy_over_the_mean_at_O_eV": 0.72}, "trapped_electrons": {"of_the_highest_filled_level": "In with 3 O has 24% (and gains 0.64 e), In with 4 O has 15% (and gains 0.43 e)", "closest_of_those_metals": "In–In at 3.17 Å, against 3.78 in the perfect film"}}, "search": "12 relaxations at neighbouring places, 13 NEBs and 21 saddles", "ionising": "It can give electrons to the conduction band. In r²SCAN the lowest such way found has its top 0.51 eV over the start. That is only an upper bound, and has no rate, since the band lies well over its true edge at this k-point.", "hops": "None with a converged saddle and its electrons trapped all the way was found within about 3.5 eV, which doesn't show that there is none.", "notes": ["The search went on past any minimum in which its electrons stayed on the same two metals, or in the same lone pair of a Sn, Sb or Ge, and counted that as its own site."]}], "note_on_the_runs": "A run of rough relaxations has up to four, with the time of all and the steps of the longest.", "run_times": ["rough r²SCAN relaxations of a search, in our DFT code, 6 runs (164 atoms): 519 to 936 s each on 4 vCPUs (AMD EPYC).", "rough r²SCAN bands, with their saddles and descents, in our DFT code, 42 runs (164 atoms): 279 to 7,254 s each on 4 vCPUs (AMD EPYC, Intel Xeon).", "r²SCAN saddle search and single point, in our DFT code, 4 runs (164 atoms): 339 to 884 s each on 8 vCPUs (AMD EPYC, Intel Xeon).", "single points in HSE06, DD-PBE0, HISS, with the search for lower states, in our DFT code, 6 runs (164 atoms): 48 to 70 s each on one H100.", "HSE06 saddle search and single point, in our DFT code, 3 runs (164 atoms): 37 to 42 s each on one H100.", "r²SCAN relaxation and single point, in our DFT code, 3 runs (164 atoms): 330 to 1,341 s each on 8 vCPUs (AMD EPYC, Intel Xeon).", "HSE06 relaxation and single point, in our DFT code, 3 runs (164 atoms): 26 to 42 s each on one H100.", "the whole cell's rough r²SCAN force constants, by finite differences, in our DFT code, 5 runs (164 atoms): 192 to 272 s each on one H100.", "single points in r²SCAN, HSE06, DD-PBE0, HISS, with the search for lower states, in our DFT code, 2 runs (164 atoms): 47 to 50 s each on one H100."]}